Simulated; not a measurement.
{"series": "Adsorption of the radicals CH3, NH2, OH and F on GaN(0001), with three F for every four top Ga atoms", "what_changes": "the element", "about": "These values are gathered from the members' own records, and the series may have further members that aren't given here. A pair of members is compared in the methods that have both. The methods disagree on it if two put it in opposite orders, each by more than any stated margin, and it's otherwise too close to tell if one is within that margin. Signs are counted likewise. A percentage is null where the mean size is within the margin. Agreement between methods doesn't show that they're right.", "quantities": [{"quantity": "adsorption energy, in eV", "methods_and_checks": ["Plane-wave PAW DFT, with one adsorbate in a periodic slab's cell. A learned potential proposed the poses, r²SCAN+rVV10 relaxed the best, and the other functionals took its lowest structure, which they relaxed again on metals and left as it was elsewhere, so another form may be lower in them. Each value is for the lowest structure found in which the adsorbate stays whole, counted from the clean slab and the free adsorbate, and is negative for binding. A member that reacted in every start, or in effect in its lowest structure, is missing. Reactions weren't searched for and no barrier was calculated, so a member with no remark on a lower product may be only metastable too. Members can also differ in their cell, as each one's coverage shows, and unlike surfaces in their slab's thickness and in how fully they're ended."], "members": [{"member": "NH2", "note": "1.0 per nm²; N bonded to the surface's Ga at 1.95 Å, hydrogen-bonded, with 1 Ga–F bond of the slab opened; its class is unchecked against measurements", "r²SCAN+rVV10": -2.1, "rev-vdW-DF2": -1.91, "RPBE-D3": -1.81, "HSE06-D3": -2.04, "ωB97M-V": -2.02}, {"member": "OH", "note": "1.0 per nm²; O bonded to the surface's Ga at 2.07 Å, with 2 Ga–F bonds of the slab opened; this state may have a partly filled band, so its energy may depend more than usual on the coverage; its class is unchecked against measurements; its own record has a doubt", "r²SCAN+rVV10": -2.16, "rev-vdW-DF2": -2.34, "RPBE-D3": -1.83, "HSE06-D3": -1.18}, {"member": "F", "note": "1.0 per nm²; F bonded to the surface's Ga at 2.01 Å, with 1 Ga–F bond of the slab opened; this state may have a partly filled band, so its energy may depend more than usual on the coverage; its class is unchecked against measurements; its own record has a doubt", "r²SCAN+rVV10": -2.89, "rev-vdW-DF2": -3.09, "RPBE-D3": -2.52, "HSE06-D3": -1.77}], "agreement": {"margin": 0.05, "all methods": {"on_each_member's_sign": {"agree": 3, "disagree": 0}, "on_each_pair's_order": {"agree": 1, "disagree": 2}}, "rev-vdW-DF2 against r²SCAN+rVV10": {"on_each_member's_sign": {"agree": 3, "disagree": 0}, "on_each_pair's_order": {"agree": 3, "disagree": 0}, "mean_difference": -0.0633, "mean_absolute_difference_as_percent_of_the_mean_size": 8.0, "mean_absolute_difference_in_changes_between_members_as_percent_of_their_mean_size": 49.4}, "RPBE-D3 against r²SCAN+rVV10": {"on_each_member's_sign": {"agree": 3, "disagree": 0}, "on_each_pair's_order": {"agree": 2, "disagree": 0, "too_close_to_tell": 1}, "mean_difference": 0.33, "mean_absolute_difference_as_percent_of_the_mean_size": 13.8, "mean_absolute_difference_in_changes_between_members_as_percent_of_their_mean_size": 10.1}, "HSE06-D3 against r²SCAN+rVV10": {"on_each_member's_sign": {"agree": 3, "disagree": 0}, "on_each_pair's_order": {"agree": 1, "disagree": 2}, "mean_difference": 0.72, "mean_absolute_difference_as_percent_of_the_mean_size": 30.2, "mean_absolute_difference_in_changes_between_members_as_percent_of_their_mean_size": 134.2}}}]}